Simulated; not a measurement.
{"material": "Pnma CoB(001) on Fd-3m ZnFe₂O₄(111)", "family": "metals on semiconductors and insulators", "design": {"substrate": "ZnFe2O4", "film": "CoB", "fit": 1}, "method": "Our DFT code. r²SCAN+rVV10 with PAW at 480 eV and a dipole correction, on two stoichiometric slabs that meet at one interface, in vacuum. A metal's slab is about 12 Å thick, and another's about 18 to 22 Å, or less in the densest crystals. The learned potential PET-MAD, with D3, thins the strained film, relaxes each slab's far face, and searches the placings of a few stored endings. It moves a magnetic metal, and some other magnets, only as a whole, and those thin as a usual metal does. For up to three pairs of endings, DFT then relaxes up to 6 Å on each side of the interface, with the rest of the film rigid, and the same atoms of each slab alone. The values are those of the pair with the highest work of separation less the cost of its two cuts, which is the potential's less what the bare slabs gain in DFT. Band edges are the unstrained bulk crystals' in HSE06, plus spin–orbit shifts from r²SCAN in VASP where an element is as heavy as Cu (in a magnet, only with Se, Br, Te or I). They are lined up by the atoms' potentials in each slab's middle, and followed to the interface along any field there. Where a metal's carriers enter r²SCAN's own bands, they are read just behind the relaxed atoms. The crystals were relaxed once beforehand in VASP's r²SCAN+rVV10, and PET-MAD ranked their faces.", "check_against_measurements": {"summary": "The barriers were compared with published measurements on 249 pairs, whatever face was measured and with a pair's two barriers related by its measured gap, and were 0.45 eV off for electrons and 0.53 for holes (root mean square), with the largest misses on wide gaps. Their differences between two substrates under one metal beat predicting none, though for electrons only narrowly without the gaps of over 5 eV, but those between two metals on one substrate didn't: they were 0.44 eV off against 0.38, though 70% of those measured at 0.2 eV or more had the right sign. The works were compared with those of 62 pairs, mostly from liquid drops on ceramics or glass and then raised by 28% (the median by which the solid metals' calculated surface energies exceed their liquids' measured surface tensions), and were 0.76 J/m² too high on average, most of all on nitrides, SiC and diamond, and their differences were worse than predicting none (1.04 against 0.54 J/m²). The dipole is unchecked. Where two metals' barriers were calculated to differ by 0.65 eV or more, the measured difference was typically a third of that, so a ranking of metals is the calculation's, and may not hold in real contacts. The 25 electron barriers that were calculated at 0.6 eV or less, with 1.5 eV or more for holes, were 0.5 eV too low on average. About a fifth of the library was added after this comparison: most of its magnets, ordered alloys and semimetals, every crystal of over 24 atoms, and those with Pr, Nd or a noble gas. Eleven electron barriers with those metals, seven of them Cr's, were then 0.77 eV off, or 0.43 without Cr on BN, which was 2.2 eV too low. Three more were stopped unfinished.", "properties": {"electron barrier": {"bar": "missed, with an error in a change of substrate of 0.63 eV, against a bar of 0.40 and 1.31 for predicting no change", "least_change_taken_as_resolved": "0.65 eV"}, "hole barrier": {"bar": "missed, with an error in a change of substrate of 0.80 eV, against a bar of 0.40 and 1.71 for predicting no change", "least_change_taken_as_resolved": "0.8 eV"}}, "failed": {"a barrier's change between two metals on one substrate": "an error of 0.44 eV, against a bar of 0.40 and 0.38 for predicting no change", "work of separation": "an error in a change of 1.04 J/m², against a bar of 0.45 and 0.54 for predicting no change"}}, "known_limit": "Against measurements of liquid metals on crystals with a gap, this method's works of separation did worse than predicting no change. They are those of ideal, clean faces, and can be many times the measured ones, above all on diamond, SiC and nitrides. Our DFT code often warns that a k-mesh, which is shifted off Γ, lacks the crystal's symmetry. For 107 bulk crystals with that warning, the HSE06 gaps were within 0.1 eV of VASP's. Its effect on the slabs is untested.", "no_result": "The electrons did not reach self-consistency.", "run_times": ["structure search with the learned potential PET-MAD and D3 (236 atoms): 1,711 s on 16 vCPUs (AMD EPYC).", "r²SCAN+rVV10 potentials and edges of a bulk crystal in our DFT code (14 atoms): 14 s on 16 vCPUs (AMD EPYC).", "HSE06 band edges of a bulk crystal in our DFT code (14 atoms): 39 s on 16 vCPUs (Intel Xeon).", "r²SCAN+rVV10 relaxation of a slab in our DFT code (236 atoms): 3,902 s on 60 vCPUs (AMD EPYC).", "r²SCAN+rVV10 single point of a slab in our DFT code, with no result: 16,820 s on 60 vCPUs (AMD EPYC).", "r²SCAN+rVV10 relaxation of a slab in our DFT code, 4 runs (96 to 140 atoms): 108 to 1,867 s each on 16 vCPUs (AMD EPYC, Intel Xeon).", "r²SCAN+rVV10 single point of a slab in our DFT code (96 atoms): 157 s on 16 vCPUs (Intel Xeon).", "r²SCAN+rVV10 single point of a slab in our DFT code, 3 runs (140 atoms): 230 to 418 s each on 60 vCPUs (Intel Xeon).", "r²SCAN+rVV10 relaxation of a slab in our DFT code, with no result, 2 runs: 13,839 to 14,790 s each on 60 vCPUs (Intel Xeon)."]}